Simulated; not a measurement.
{"material": "Pm-3m CsAu(110) on I-42m Cu₂CdSiTe₄(001)", "family": "junctions of semiconductors and insulators", "design": {"substrate": "Cu2CdSiTe4", "film": "CsAu", "fit": 1}, "method": "One abrupt interface between two stoichiometric slabs in vacuum, at 0 K, with the film strained to the substrate. Indices are on the axes of each space group's standard setting. Each crystal was relaxed beforehand in r²SCAN+rVV10 in VASP. The learned potential PET-MAD ranked its faces and endings, and with D3 chose the arrangement, and but for magnetic metals and some other magnets set the film's thinning and inner displacements and each slab's far face, which DFT holds as they are. r²SCAN+rVV10 in our DFT code (PAW, 480 eV, dipole correction) relaxed up to 6 Å on each side of the interface, and the same atoms of each slab alone, for up to three pairs of endings. The values are those of the pair with the highest work of separation less the cost of its two cuts, which is the potential's less what the bare slabs gain in DFT. Band edges are those of the unstrained bulk crystals in HSE06, plus any spin–orbit shift from r²SCAN in VASP, lined up by the atoms' potentials in each slab's middle, and followed to the interface along any field there.", "check_against_measurements": {"summary": "The valence offsets were compared with published measurements on 103 pairs, whatever face was measured, and the conduction offsets on 40, many of them derived from measured gaps. They were 0.91 and 0.93 eV off (root mean square). Half of the valence offsets were within 0.38 eV, but 19 missed by over 1 eV, and the worst by 3.9 eV. Sorted afterwards, those with a face that is said to be made neutral by a partly filled plane, or with a warning of a field, did no better than predicting no change, and those with a gap of over 6 eV were about 1.2 eV off. The work and the dipole are unchecked. About a fifth of the library was added after this comparison: most of its magnets, ordered alloys and semimetals, every crystal of over 24 atoms, and those with Pr, Nd or a noble gas.", "properties": {"valence offset": {"bar": "missed, with a mean error in a change of 0.92 eV, against a bar of 0.35 and 1.76 for predicting no change", "least_change_taken_as_resolved": "0.95 eV"}, "conduction offset": {"bar": "missed, with a mean error in a change of 0.70 eV, against a bar of 0.35 and 1.42 for predicting no change", "least_change_taken_as_resolved": "0.95 eV"}}}, "warnings": ["Nothing tests how far the two crystals would react in time, or whether this interface could be grown. Other faces, endings or oxygen contents can give very different values."], "caution": "Some of these results are doubtful; see the notes after them.", "substrate": {"formula": "Cu2CdSiTe4", "space_group": "I-42m", "lattice_lengths_A": [6.119, 6.119, 11.788], "face": "(001)", "cells_in_the_ending": 1, "outer_planes_before_relaxing": "Cu, Te₂ at 1.4 Å, CdSi at 2.9 Å (the cut goes through a plane of Cu₂, and leaves it partly filled, with Cu)", "on_the_relaxed_bare_face": "each element's outermost atom lies at a depth of 0.0 Å for Cu, 0.0 Å for Te, 1.6 Å for Cd and 1.7 Å for Si", "hse06_gap_eV": 1.14, "r2scan_rvv10_gap_without_spin_orbit_coupling_eV": 0.75, "spin_orbit_coupling_included": true, "bare_ionisation_energy_eV": 4.85, "bare_electron_affinity_eV": 3.72}, "film": {"formula": "CsAu", "space_group": "Pm-3m", "lattice_lengths_A": [4.21, 4.21, 4.21], "face": "(110)", "cells_in_the_ending": 1, "outer_planes_before_relaxing": "CsAu, CsAu at 3.0 Å", "on_the_relaxed_bare_face": "each element's outermost atom lies at a depth of 0.0 Å for Cs and 0.1 Å for Au", "note": "The lattice lengths are the unstrained crystal's, and the bare levels the strained film's.", "hse06_gap_eV": 1.07, "r2scan_rvv10_gap_without_spin_orbit_coupling_eV": 1.21, "spin_orbit_coupling_included": true, "bare_ionisation_energy_eV": 3.49, "bare_electron_affinity_eV": 2.42}, "fit": "3 cells of CsAu(110) on 2 of Cu₂CdSiTe₄(001), with [1-10] along [100], in 74.9 Å² and 112 atoms; the film is strained by +2.8% and −3.1% in the plane and +0.8% along its normal", "values": {"valence_offset_eV": -0.15, "conduction_offset_eV": -0.22, "work_of_separation_J_per_m2": 0.63, "shortest_distance_across_A": 2.51, "interface_dipole_eV": -1.51, "alignment": "between types I and II, as the two valence edges are nearly level"}, "standard_errors": {}, "definitions": {"valence_offset_eV": "The film's valence edge less the substrate's.", "conduction_offset_eV": "The film's conduction edge less the substrate's.", "work_of_separation_J_per_m2": "The energy to part the interface into two relaxed slabs, with the film still strained.", "shortest_distance_across_A": "The shortest distance between an atom of the substrate and one of the film.", "interface_dipole_eV": "How far joining raises the film's levels against the substrate's, from where a common vacuum level puts them."}, "search": ["the learned potential PET-MAD, with D3's dispersion, relaxed 32 placings, and has a work of separation of 0.62 J/m² for this one", "Cu₂CdSiTe₄ ends, before relaxing and in one cell of its face, in Cu, Te₂ at 1.4 Å, CdSi at 2.9 Å (the cut goes through a plane of Cu₂, and leaves it partly filled, with Cu)", "CsAu ends, before relaxing and in one cell of its face, in CsAu, CsAu at 3.0 Å"], "other_endings": [], "bonding": "shortest distance across 2.51 Å (Au–Cu, the film's atom first); contacts within 1.17 times their covalent radii and 0.7 Å of both atoms' shortest: Au–Cu 4.0 per nm² at 2.51–2.59 Å, Cs–Te 6.7 per nm² at 3.63–4.06 Å", "structure": {"cell_A": [[6.119, 0.0, 0.0], [0.0, 12.239, 0.0], [0.0, 0.0, 60.48]], "symbols": "Cu Te Te Cd Si Te Te Cu Cu Te Te Cd Si Te Te Cu Cu Te Te Cd Si Te Te Cu Cu Te Te Cd Si Te Te Cu Cu Te Te Cd Si Te Te Cu Cu Te Te Cd Si Te Te Cu Cu Te Te Cd Si Te Te Cu Cu Te Te Cd Si Te Te Cu Cs Au Cs Au Cs Au Cs Au Cs Au Cs Au Cs Au Cs Au Cs Au Cs Au Cs Au Cs Au Cs Au Cs Au Cs Au Cs Au Cs Au Cs Au Cs Au Cs Au Cs Au Cs Au Cs Au Cs Au", "substrate_atoms": 64, "positions_from_the_learned_potential_A": [[3.05, 6.15, 7.72], [1.2, 4.6, 7.72], [4.94, 1.54, 7.73], [3.05, 3.06, 9.26], [6.12, 6.12, 9.36], [4.69, 4.71, 10.93], [1.42, 1.41, 10.93], [6.12, 3.06, 12.28], [3.06, 6.12, 12.28], [4.46, 1.65, 13.64], [1.65, 4.46, 13.64], [6.12, 6.12, 15.23], [3.06, 3.06, 15.23], [1.65, 1.65, 16.82], [4.46, 4.46, 16.82], [3.06, 6.12, 18.17], [6.12, 3.06, 18.17], [1.4, 4.71, 19.53], [4.71, 1.4, 19.53], [3.06, 3.06, 21.12], [6.12, 6.12, 21.12], [4.71, 4.71, 22.71], [1.4, 1.4, 22.71], [6.12, 3.06, 24.07], [3.06, 6.12, 24.07], [4.46, 1.67, 25.42], [1.63, 4.47, 25.45], [0.03, 0.04, 26.99], [3.05, 3.05, 27.03], [1.76, 1.55, 28.63], [4.34, 4.47, 28.71], [6.04, 2.9, 29.73], [3.05, 0.03, 7.72], [1.2, 10.72, 7.72], [4.94, 7.66, 7.73], [3.05, 9.17, 9.26], [6.12, 0.0, 9.36], [4.69, 10.83, 10.93], [1.42, 7.52, 10.93], [6.12, 9.18, 12.28], [3.06, 12.24, 12.28], [4.46, 7.77, 13.64], [1.65, 10.58, 13.64], [6.12, 12.24, 15.23], [3.06, 9.18, 15.23], [1.65, 7.77, 16.82], [4.46, 10.58, 16.82], [3.06, 12.24, 18.17], [6.12, 9.18, 18.17], [1.4, 10.83, 19.53], [4.71, 7.52, 19.53], [3.06, 9.18, 21.12], [6.12, 12.24, 21.12], [4.71, 10.83, 22.71], [1.4, 7.52, 22.71], [6.12, 9.18, 24.07], [3.06, 12.24, 24.07], [4.5, 7.74, 25.42], [1.65, 10.59, 25.39], [6.06, 6.07, 27.1], [3.08, 9.19, 26.94], [1.81, 7.69, 28.54], [4.37, 10.69, 28.51], [6.05, 9.08, 29.37], [5.89, 10.85, 52.76], [2.83, 0.66, 52.63], [2.84, 10.86, 49.72], [5.89, 0.66, 49.78], [5.89, 10.86, 46.76], [2.83, 0.66, 46.76], [2.83, 10.86, 43.75], [5.89, 0.66, 43.75], [5.89, 10.86, 40.75], [2.83, 0.66, 40.75], [2.83, 10.86, 37.75], [5.89, 0.66, 37.75], [5.86, 10.89, 34.69], [2.83, 0.62, 34.79], [2.61, 10.91, 31.64], [5.87, 0.99, 31.48], [5.89, 2.69, 52.76], [2.83, 4.74, 52.63], [2.84, 2.7, 49.72], [5.89, 4.74, 49.78], [5.89, 2.7, 46.76], [2.83, 4.74, 46.76], [2.83, 2.7, 43.75], [5.89, 4.74, 43.75], [5.89, 2.7, 40.75], [2.83, 4.74, 40.75], [2.83, 2.7, 37.75], [5.89, 4.74, 37.75], [5.92, 2.68, 34.75], [2.86, 4.75, 34.85], [2.94, 2.74, 31.93], [6.08, 4.57, 31.72], [5.89, 6.77, 52.76], [2.83, 8.82, 52.63], [2.84, 6.78, 49.72], [5.89, 8.82, 49.78], [5.89, 6.78, 46.76], [2.83, 8.82, 46.76], [2.83, 6.78, 43.75], [5.89, 8.82, 43.75], [5.89, 6.78, 40.75], [2.83, 8.82, 40.75], [2.83, 6.78, 37.75], [5.89, 8.82, 37.75], [5.93, 6.76, 34.76], [2.85, 8.84, 34.73], [2.97, 6.67, 31.79], [5.83, 8.78, 31.86]], "relaxed_positions_A": [[3.05, 6.15, 7.72], [1.2, 4.6, 7.72], [4.94, 1.54, 7.73], [3.05, 3.06, 9.26], [6.12, 6.12, 9.36], [4.69, 4.71, 10.93], [1.42, 1.41, 10.93], [6.12, 3.06, 12.28], [3.06, 6.12, 12.28], [4.46, 1.65, 13.64], [1.65, 4.46, 13.64], [6.12, 6.12, 15.23], [3.06, 3.06, 15.23], [1.65, 1.65, 16.82], [4.46, 4.46, 16.82], [3.06, 6.12, 18.17], [6.12, 3.06, 18.17], [1.4, 4.71, 19.53], [4.71, 1.4, 19.53], [3.06, 3.06, 21.12], [6.12, 6.12, 21.12], [4.71, 4.71, 22.71], [1.4, 1.4, 22.71], [6.12, 3.06, 24.07], [3.06, 6.12, 24.07], [4.45, 1.67, 25.42], [1.63, 4.47, 25.45], [0.03, 0.05, 27.0], [3.04, 3.06, 27.04], [1.74, 1.56, 28.64], [4.35, 4.46, 28.71], [6.04, 2.9, 29.75], [3.05, 0.03, 7.72], [1.2, 10.72, 7.72], [4.94, 7.66, 7.73], [3.05, 9.17, 9.26], [6.12, 0.0, 9.36], [4.69, 10.83, 10.93], [1.42, 7.52, 10.93], [6.12, 9.18, 12.28], [3.06, 12.24, 12.28], [4.46, 7.77, 13.64], [1.65, 10.58, 13.64], [6.12, 12.24, 15.23], [3.06, 9.18, 15.23], [1.65, 7.77, 16.82], [4.46, 10.58, 16.82], [3.06, 12.24, 18.17], [6.12, 9.18, 18.17], [1.4, 10.83, 19.53], [4.71, 7.52, 19.53], [3.06, 9.18, 21.12], [6.12, 12.24, 21.12], [4.71, 10.83, 22.71], [1.4, 7.52, 22.71], [6.12, 9.18, 24.07], [3.06, 12.24, 24.07], [4.5, 7.74, 25.42], [1.64, 10.59, 25.4], [6.07, 6.06, 27.11], [3.08, 9.19, 26.95], [1.79, 7.71, 28.55], [4.38, 10.7, 28.53], [6.05, 9.09, 29.37], [5.9, 10.85, 52.74], [2.84, 0.66, 52.61], [2.85, 10.86, 49.7], [5.91, 0.66, 49.76], [5.9, 10.85, 46.74], [2.84, 0.66, 46.74], [2.84, 10.85, 43.74], [5.9, 0.66, 43.74], [5.9, 10.85, 40.74], [2.84, 0.66, 40.74], [2.84, 10.85, 37.74], [5.9, 0.66, 37.74], [5.87, 10.89, 34.71], [2.83, 0.61, 34.78], [2.6, 10.91, 31.69], [5.86, 0.94, 31.43], [5.9, 2.69, 52.74], [2.84, 4.74, 52.61], [2.85, 2.7, 49.7], [5.91, 4.74, 49.76], [5.9, 2.7, 46.74], [2.84, 4.74, 46.74], [2.84, 2.7, 43.74], [5.9, 4.74, 43.74], [5.9, 2.7, 40.74], [2.84, 4.74, 40.74], [2.84, 2.7, 37.74], [5.9, 4.74, 37.74], [5.93, 2.68, 34.75], [2.87, 4.75, 34.84], [2.94, 2.74, 31.95], [6.09, 4.61, 31.69], [5.9, 6.77, 52.74], [2.84, 8.82, 52.61], [2.85, 6.78, 49.7], [5.91, 8.82, 49.76], [5.9, 6.78, 46.74], [2.84, 8.82, 46.74], [2.84, 6.78, 43.74], [5.9, 8.82, 43.74], [5.9, 6.78, 40.74], [2.84, 8.82, 40.74], [2.84, 6.78, 37.74], [5.9, 8.82, 37.74], [5.94, 6.76, 34.78], [2.85, 8.85, 34.7], [2.99, 6.67, 31.83], [5.84, 8.77, 31.85]], "largest_force_eV_per_A": 0.02}, "notes_on_the_results": {"known_limit": "Our DFT code often warns that a k-mesh, which is shifted off Γ, lacks the crystal's symmetry. For 107 bulk crystals with that warning, the HSE06 gaps were within 0.1 eV of VASP's. Its effect on the slabs is untested. ", "warnings": ["Cu₂CdSiTe₄'s bare levels, and so the dipole, are those of its partly filled plane, and may be far from a real surface's. So may the line-up, where the crystals hardly bond.", "Alone, the slab of Cu₂CdSiTe₄ has rearranged, moving an atom of Cu by 1.3 Å. Its bare levels are that slab's, and the work is measured against it."]}, "run_times": ["structure search with the learned potential PET-MAD and D3 (112 atoms): 170 s on 16 vCPUs (AMD EPYC).", "r²SCAN+rVV10 potentials and edges of a bulk crystal in our DFT code, 2 runs (2 to 8 atoms): 4 to 8 s each on 16 vCPUs (AMD EPYC).", "HSE06 band edges of a bulk crystal in our DFT code, 2 runs (2 to 8 atoms): 5 to 15 s each on 16 vCPUs (AMD EPYC).", "r²SCAN+rVV10 relaxation of a slab in our DFT code, 3 runs (48 to 112 atoms): 35 to 562 s each on 16 vCPUs (AMD EPYC, Intel Xeon).", "r²SCAN+rVV10 single point of a slab in our DFT code, 3 runs (48 to 112 atoms): 35 to 252 s each on 16 vCPUs (AMD EPYC)."]}